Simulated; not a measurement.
{"material": "amorphous Si₈₆Ti₈Al₆ oxynitride with 12% N", "family": "silicate, aluminate and oxynitride glasses", "design": {"Al": 6, "Mg": 0, "Sr": 0, "La": 0, "Y": 0, "Sc": 0, "Ta": 0, "Ti": 8, "nitrogen": 12}, "nominal_atomic_percent": {"Si": 30.09, "Ti": 2.8, "Al": 2.1, "O": 57.22, "N": 7.8}, "method": "One small cell of this glass, which a learned potential quenched from the melt. r²SCAN in the DFT code relaxed the atoms without spin, in a cell whose volume the potential had set, and HSE06 was run on the result. A gap lies between a cell's highest filled and lowest empty levels at Γ, so tail and defect states count. The formation energy is from the elements' crystals and O₂ and N₂ molecules, with no correction. The quench is many orders of magnitude faster than any real melt's, and the glass has no hydrogen or pores, so a deposited film may be denser or lighter. This composition may crystallise, unmix or lose nitrogen when it is really melted.", "check_against_measurements": "None of these values has been checked against measurements.", "atoms_in_the_cell": {"Al": 2, "N": 6, "O": 46, "Si": 24, "Ti": 2}, "shows_crystalline_order": false, "formation_energy_ev_per_atom": -2.675, "r2scan_gap_ev": 3.008, "hse06_gap_ev": 4.186, "relaxation": {"converged": true, "steps": 6, "energy_change_ev": -0.1, "largest_force_left_ev_per_angstrom": 0.051}, "structure_from_the_learned_potential": {"cubic_cell_side_angstrom": 10.481, "positions_angstrom": {"Al": [[0.311, 3.568, 5.265], [6.68, 1.186, 10.476]], "N": [[9.701, 2.304, 1.348], [10.074, 0.478, 3.574], [10.372, 3.438, 3.444], [6.895, 0.496, 8.741], [0.864, 6.195, 9.643], [10.068, 5.191, 0.981]], "O": [[9.245, 7.154, 6.763], [1.665, 1.949, 10.184], [6.568, 6.52, 3.172], [0.575, 10.184, 1.062], [0.95, 8.199, 7.835], [5.81, 7.068, 9.171], [8.238, 0.15, 0.287], [5.552, 3.949, 7.924], [4.324, 7.81, 7.204], [6.386, 5.587, 0.746], [8.962, 9.11, 8.383], [6.367, 3.32, 5.413], [9.167, 5.017, 8.452], [1.985, 3.974, 5.577], [2.143, 6.537, 1.768], [1.735, 4.041, 1.157], [1.397, 8.993, 3.275], [10.337, 1.948, 5.816], [2.699, 6.177, 4.381], [5.228, 10.213, 6.635], [3.395, 8.989, 5.103], [5.286, 1.831, 3.57], [3.101, 7.356, 9.329], [9.717, 1.022, 8.944], [8.425, 6.794, 10.027], [4.518, 1.587, 8.473], [4.293, 7.735, 2.914], [3.582, 10.465, 2.923], [4.667, 9.517, 9.129], [6.127, 2.789, 10.235], [6.749, 8.249, 0.755], [3.669, 3.669, 9.827], [4.491, 5.106, 5.905], [6.614, 3.95, 2.799], [7.201, 5.469, 6.635], [6.557, 9.243, 3.205], [9.238, 8.779, 2.266], [5.797, 0.521, 1.355], [4.331, 5.213, 2.428], [1.825, 0.441, 4.992], [3.634, 2.136, 1.509], [5.777, 7.988, 5.189], [2.272, 6.032, 7.128], [7.924, 1.954, 3.65], [9.671, 4.703, 5.912], [10.141, 9.676, 6.053]], "Si": [[5.342, 0.207, 8.187], [8.814, 5.57, 6.914], [5.963, 5.303, 2.27], [9.649, 5.754, 9.823], [1.814, 6.927, 8.402], [1.252, 5.689, 0.747], [6.856, 6.88, 10.38], [6.55, 2.775, 3.909], [8.451, 10.479, 9.033], [5.904, 4.496, 6.45], [0.203, 0.516, 5.216], [4.589, 1.087, 2.324], [3.323, 6.417, 2.91], [5.011, 3.027, 9.104], [9.458, 1.997, 3.097], [4.505, 7.936, 8.785], [2.859, 5.292, 5.776], [2.748, 2.885, 0.414], [9.962, 8.537, 7.211], [10.452, 3.771, 1.81], [5.789, 7.872, 3.596], [4.685, 8.806, 6.021], [0.097, 9.682, 2.544], [2.578, 9.854, 4.036]], "Ti": [[0.074, 1.154, 0.089], [7.595, 9.425, 1.753]]}}, "structure_relaxed_by_dft": {"cubic_cell_side_angstrom": 10.481, "positions_angstrom": {"Al": [[0.289, 3.577, 5.283], [6.648, 1.183, 0.005]], "N": [[9.718, 2.286, 1.343], [10.093, 0.468, 3.579], [10.374, 3.433, 3.452], [6.868, 0.506, 8.74], [0.874, 6.163, 9.608], [10.076, 5.183, 0.958]], "O": [[9.248, 7.144, 6.812], [1.694, 1.95, 10.192], [6.568, 6.528, 3.174], [0.529, 10.194, 1.049], [0.933, 8.213, 7.863], [5.806, 7.062, 9.209], [8.193, 0.153, 0.308], [5.548, 3.92, 7.911], [4.357, 7.782, 7.2], [6.458, 5.571, 0.745], [8.936, 9.121, 8.398], [6.414, 3.362, 5.406], [9.175, 4.978, 8.451], [1.967, 3.982, 5.586], [2.169, 6.522, 1.732], [1.742, 4.043, 1.16], [1.403, 9.007, 3.257], [10.309, 1.946, 5.809], [2.718, 6.152, 4.344], [5.183, 10.211, 6.628], [3.37, 8.943, 5.104], [5.298, 1.862, 3.596], [3.1, 7.347, 9.313], [9.676, 1.041, 8.962], [8.454, 6.805, 9.983], [4.491, 1.574, 8.501], [4.3, 7.736, 2.888], [3.577, 0.026, 2.981], [4.663, 9.504, 9.115], [6.115, 2.789, 10.24], [6.775, 8.22, 0.777], [3.676, 3.687, 9.825], [4.489, 5.105, 5.897], [6.653, 3.955, 2.788], [7.172, 5.5, 6.681], [6.555, 9.253, 3.191], [9.246, 8.765, 2.253], [5.778, 0.524, 1.375], [4.368, 5.219, 2.402], [1.808, 0.423, 5.029], [3.656, 2.154, 1.521], [5.778, 7.997, 5.173], [2.253, 6.075, 7.081], [7.937, 1.957, 3.635], [9.625, 4.71, 5.898], [10.12, 9.682, 6.085]], "Si": [[5.32, 0.209, 8.176], [8.796, 5.564, 6.925], [5.996, 5.304, 2.268], [9.659, 5.728, 9.803], [1.813, 6.94, 8.377], [1.263, 5.672, 0.713], [6.894, 6.867, 10.378], [6.577, 2.793, 3.909], [8.424, 0.017, 9.039], [5.901, 4.506, 6.452], [0.189, 0.509, 5.24], [4.594, 1.11, 2.356], [3.347, 6.406, 2.885], [5.002, 3.017, 9.102], [9.48, 1.986, 3.101], [4.509, 7.93, 8.784], [2.855, 5.292, 5.759], [2.771, 2.9, 0.422], [9.941, 8.543, 7.238], [10.433, 3.765, 1.815], [5.789, 7.884, 3.577], [4.674, 8.795, 6.015], [0.098, 9.681, 2.536], [2.565, 9.856, 4.063]], "Ti": [[0.099, 1.169, 0.075], [7.616, 9.412, 1.754]]}}, "run_times": ["a learned potential's quench at 7 K/ps in LAMMPS, 4 melts to a run, 4 runs (400 atoms): 3,197 to 4,974 s each on 4 vCPUs (AMD EPYC).", "a learned potential's quench of 6 small cells in LAMMPS (80 atoms): 211 s on 4 vCPUs (AMD EPYC).", "r²SCAN relaxation, 6 runs (80 to 83 atoms): 36 to 192 s each on 16 vCPUs (AMD EPYC).", "r²SCAN single point, 6 runs (80 to 83 atoms): 9 to 12 s each on 16 vCPUs (AMD EPYC).", "HSE06 single point, 6 runs (80 to 83 atoms): 24 to 26 s each on 16 vCPUs (AMD EPYC, Intel Xeon)."]}